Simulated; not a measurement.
{"series": "V in place of Nb at the dislocations of Nb", "what_changes": "the dislocation", "about": "These values are gathered from the members' own records, and the series may have further members that aren't given here. A pair of members is compared in the methods that have both. The methods disagree on it if two put it in opposite orders, each by more than any stated margin, and it's otherwise too close to tell if one is within that margin. Signs are counted likewise. A percentage is null where the mean size is within the margin. Agreement between methods doesn't show that they're right.", "quantities": [{"quantity": "the binding energy at the best place found, in eV (positive for attraction)", "methods_and_checks": ["Plane-wave PAW DFT, on periodic arrays of dislocations 1 to 4 nm apart. PBEsol relaxed the structures, or RPBE those of Fe, Co and Ni, and the other methods are single points. This kind of calculation narrowly missed its check against measurements. r²SCAN gave 9 of 13 bindings within a factor of 1.5 (median error 18%), while H in Al, N in Fe, O in Ta and Ag in Al were 36 to 70% too weak. Differences between like cases had 13 of 16 signs right, but a median error of 53%, where 50% was allowed. That covers only the hosts Al, Fe, Ni, Cu, Ag, Ta and W."], "members": [{"member": "1/2⟨111⟩ edge dislocation", "note": "Its record lists doubts.", "PBEsol": 0.48, "r²SCAN": 0.39, "RPBE": 0.43}, {"member": "1/2⟨111⟩ screw dislocation", "note": "Its record lists doubts.", "PBEsol": 0.04, "r²SCAN": -0.02, "RPBE": 0.04}, {"member": "1/2⟨111⟩ 71° mixed dislocation", "note": "Its record lists doubts.", "PBEsol": 0.47, "r²SCAN": 0.37, "RPBE": 0.43}], "agreement": {"margin": 0.03, "all methods": {"on_each_member's_sign": {"agree": 2, "disagree": 0, "too_close_to_tell": 1}, "on_each_pair's_order": {"agree": 2, "disagree": 0, "too_close_to_tell": 1}}, "r²SCAN against PBEsol": {"on_each_member's_sign": {"agree": 2, "disagree": 0, "too_close_to_tell": 1}, "on_each_pair's_order": {"agree": 2, "disagree": 0, "too_close_to_tell": 1}, "mean_difference": -0.0833, "mean_absolute_difference_as_percent_of_the_mean_size": 25.3, "mean_absolute_difference_in_changes_between_members_as_percent_of_their_mean_size": 9.1}, "RPBE against PBEsol": {"on_each_member's_sign": {"agree": 3, "disagree": 0}, "on_each_pair's_order": {"agree": 2, "disagree": 0, "too_close_to_tell": 1}, "mean_difference": -0.03, "mean_absolute_difference_as_percent_of_the_mean_size": 9.1, "mean_absolute_difference_in_changes_between_members_as_percent_of_their_mean_size": 11.4}}}]}